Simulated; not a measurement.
{"property": "wetting of a surface by a metal: the energies of its first pseudomorphic layers", "metal": "Al", "substrate": "V(100)", "series": ["Whole layers on V(100), by the metal", "Whole layers of Al, by the substrate"], "slab": "The slab was cut from the bulk crystal, and its lowest 2 atoms are held. Its cell has 10 atoms.", "method": "Plane-wave PAW DFT, with a dipole correction, a 16×16 k-mesh shifted off Γ and 0.15 eV of Gaussian smearing, from which the energies are extrapolated to none. r²SCAN+rVV10 (cutoff 450 eV) chose the structures. PBEsol (420 eV), rev-vdW-DF2 (420 eV) and RPBE (420 eV) relaxed those again wherever they give a value, with no wider search. Each of these has its own lattice constant. In the DFT code each final energy had a search for lower electronic states with collinear spins, which doesn't try every magnetic order. There is no spin–orbit, zero-point or thermal term, and no vibrations were calculated. The free atom is in each method's lowest state, which needn't be the real atom's.", "search": "Each layer has one atom in the face's smallest cell. It was relaxed from each deep hollow of the best stack so far. Each method then relaxed the best again from a shifted start with no symmetry, while the other places may be saddles. The buried layer began as the first, with its atom and the substrate's top one swapped. The face's smallest cell allows nothing with a longer period, such as a slightly denser or looser layer, a dislocation, a ripple, or an alloy or antiferromagnetic order within a layer, any of which could lie lower. The clean face is unreconstructed too, which favours wetting where the real one reconstructs.", "definitions": "A layer's energy is the best stack's with it less the best without it, for each atom, over the unstrained bulk metal. If the first is negative, a whole layer is lower than large islands on this bare surface, so the metal wets it in equilibrium. If it's positive, this pseudomorphic layer alone doesn't wet.", "known_errors": "This method missed our own mark against measurements. In r²SCAN+rVV10 the first layer's sign gave the observed growth in 29 of 35 pairs, and wrongly said 'wets' in 1 and 'does not wet' in 5, while guessing that metals alone are wetted gets 29. Most of the latter misses are cobalt's. Real growth needn't be in equilibrium, and no nitride or carbide was among those pairs. On twelve of their own faces, metals' layers, which should be zero, were within 0.04 eV of it (about 1% of their cohesive energies). The smallest cell can hold a layer that isn't stable. Growing a stack layer by layer can miss a lower one. ", "doubts": ["Some of these results are doubtful; see the notes after them."], "layers'_energies_over_the_bulk_metal_eV": {"layer 1": {"r²SCAN+rVV10": -1.17, "PBEsol": -1.11, "rev-vdW-DF2": -1.11, "RPBE": -1.01}, "layer 2": {"r²SCAN+rVV10": 0.15, "PBEsol": 0.14, "rev-vdW-DF2": 0.11, "RPBE": 0.13}, "layer 3": {"r²SCAN+rVV10": -0.02, "PBEsol": 0.02, "rev-vdW-DF2": 0.02, "RPBE": 0.01}}, "agreement_on_the_sign": {"layer 1": "all 4 methods agree", "layer 2": "all 4 methods agree", "layer 3": "too close to tell, as a value is within 0.04 eV of zero"}, "first_layer's_change_of_the_surface_energy_J_per_m2": {"r²SCAN+rVV10": -2.11, "PBEsol": -2.04, "rev-vdW-DF2": -2.01, "RPBE": -1.77}, "first_layer's_binding_against_free_atoms_eV": {"r²SCAN+rVV10": 4.9, "PBEsol": 4.92, "rev-vdW-DF2": 4.46, "RPBE": 4.17}, "first_layer_buried_under_the_substrate's_top_layer_over_lying_on_it_eV": {"r²SCAN+rVV10": 0.75, "PBEsol": 1.24, "rev-vdW-DF2": 1.2, "RPBE": 0.96}, "free_atom's_unpaired_electrons": {"r²SCAN+rVV10": 1.0, "PBEsol": 1.0, "rev-vdW-DF2": 1.0, "RPBE": 1.0}, "bulk_metal_cohesive_energy_eV": {"r²SCAN+rVV10": 3.74, "PBEsol": 3.81, "rev-vdW-DF2": 3.35, "RPBE": 3.16}, "in_r²SCAN+rVV10": {"surface_cell_ang": [[2.975, 0.0], [0.0, 2.975]], "bulk_metal": "fcc, with a = 3.990 Å", "principal_strains_of_the_layers_percent": {"against its own fcc (100)": [5.5, 5.5]}, "clean_slab": {"work_function_eV": 3.85}, "with 1 layer": {"neighbours_beneath_from_the_first_layer_up": ["4 V at 2.59 Å and 1 V at 2.91 Å, and straight above V at a depth of 2.91 Å"], "bader_charges_from_the_first_layer_up_e": [-0.14], "Hirshfeld_moments_from_the_first_layer_up_muB": [0.0], "work_function_eV": 3.45, "atoms_ang": ["V 0.000 0.000 2.000", "V 1.488 1.488 3.488", "V 0.000 0.000 4.963", "V 1.486 1.488 6.474", "V -0.002 0.000 7.957", "V 1.485 1.488 9.442", "V -0.003 0.000 10.918", "V 1.485 1.488 12.453", "V -0.002 0.000 13.910", "V 1.488 1.488 15.308", "Al 2.975 2.975 16.817"]}, "with 2 layers": {"neighbours_beneath_from_the_first_layer_up": ["4 V at 2.63 Å and 1 V at 2.93 Å, and straight above V at a depth of 2.93 Å", "4 Al at 2.81 Å, and straight above V at a depth of 3.44 Å"], "bader_charges_from_the_first_layer_up_e": [-0.1, -0.02], "Hirshfeld_moments_from_the_first_layer_up_muB": [0.01, 0.0], "work_function_eV": 4.24, "atoms_ang": ["V 0.000 0.000 2.000", "V 1.488 1.488 3.488", "V 0.000 0.000 4.964", "V 1.487 1.488 6.474", "V -0.001 0.000 7.956", "V 1.486 1.488 9.445", "V -0.003 0.000 10.915", "V 1.483 1.488 12.447", "V -0.005 0.000 13.928", "V 1.482 1.488 15.276", "Al 2.970 2.975 16.858", "Al 4.457 4.463 18.721"]}, "with 3 layers": {"neighbours_beneath_from_the_first_layer_up": ["4 V at 2.60 Å and 1 V at 2.88 Å, and straight above V at a depth of 2.88 Å", "4 Al at 2.73 Å, and straight above V at a depth of 3.27 Å", "4 Al at 2.76 Å, and straight above Al at a depth of 3.52 Å"], "bader_charges_from_the_first_layer_up_e": [-0.06, -0.08, 0.03], "Hirshfeld_moments_from_the_first_layer_up_muB": [0.02, 0.01, 0.0], "work_function_eV": 4.2, "atoms_ang": ["V 0.000 0.000 2.000", "V 1.488 1.488 3.488", "V 0.000 0.000 4.962", "V 1.487 1.488 6.474", "V -0.001 0.000 7.953", "V 1.486 1.488 9.442", "V -0.002 0.000 10.917", "V 1.485 1.488 12.444", "V -0.003 0.000 13.932", "V 1.484 1.488 15.274", "Al 2.972 2.975 16.809", "Al 4.460 4.463 18.546", "Al 5.947 5.950 20.331"]}, "with the buried layer": {"top_atoms_ang": ["V 1.480 1.488 12.445", "V -0.008 0.000 13.782", "Al 1.480 1.488 15.415", "V 2.967 2.975 17.154"]}}, "notes_on_the_results": {"doubts": ["The clean slab is magnetic in r²SCAN+rVV10 and RPBE, which may be an artefact, and the energies there include whatever of that magnetism the metal quenches."]}, "run_times": ["r²SCAN+rVV10 relaxation of a bulk metal in the DFT code, 2 runs (1 atoms): 7 to 10 s each on 8 vCPUs (AMD EPYC).", "r²SCAN+rVV10 relaxation of a clean slab (10 atoms): 377 s on 16 vCPUs (AMD EPYC).", "r²SCAN+rVV10 relaxation of whole layers, with the search for lower states, in the DFT code, 4 runs (11 to 13 atoms): 377 to 632 s each on 8 vCPUs (AMD EPYC).", "r²SCAN+rVV10 relaxation of whole layers from a shifted start, with no symmetry, in the DFT code, 8 runs (11 to 13 atoms): 185 to 739 s each on 8 vCPUs (AMD EPYC).", "PBEsol relaxation of a bulk metal in the DFT code, 2 runs (1 atoms): 5 to 11 s each on 8 vCPUs (AMD EPYC).", "PBEsol relaxation of a clean slab (10 atoms): 21 s on 16 vCPUs (AMD EPYC).", "PBEsol relaxation of whole layers, with the search for lower states, in the DFT code, 4 runs (11 to 13 atoms): 197 to 317 s each on 8 vCPUs (AMD EPYC).", "PBEsol relaxation of whole layers from a shifted start, with no symmetry, in the DFT code, 4 runs (11 to 13 atoms): 73 to 192 s each on 8 vCPUs (AMD EPYC).", "rev-vdW-DF2 relaxation of a bulk metal in the DFT code, 2 runs (1 atoms): 6 to 11 s each on 8 vCPUs (AMD EPYC).", "rev-vdW-DF2 relaxation of a clean slab (10 atoms): 24 s on 16 vCPUs (AMD EPYC).", "rev-vdW-DF2 relaxation of whole layers, with the search for lower states, in the DFT code, 4 runs (11 to 13 atoms): 134 to 182 s each on 8 vCPUs (AMD EPYC).", "rev-vdW-DF2 relaxation of whole layers from a shifted start, with no symmetry, in the DFT code, 4 runs (11 to 13 atoms): 94 to 202 s each on 8 vCPUs (AMD EPYC).", "RPBE relaxation of a bulk metal in the DFT code, 2 runs (1 atoms): 6 to 10 s each on 8 vCPUs (AMD EPYC).", "RPBE relaxation of a clean slab (10 atoms): 34 s on 16 vCPUs (AMD EPYC).", "RPBE relaxation of whole layers, with the search for lower states, in the DFT code, 4 runs (11 to 13 atoms): 186 to 308 s each on 8 vCPUs (AMD EPYC).", "RPBE relaxation of whole layers from a shifted start, with no symmetry, in the DFT code, 4 runs (11 to 13 atoms): 153 to 217 s each on 8 vCPUs (AMD EPYC).", "r²SCAN+rVV10 single point of a clean slab, with the search for lower states, in the DFT code (10 atoms): 123 s on 16 vCPUs (AMD EPYC).", "r²SCAN+rVV10 states of a free atom in the DFT code (1 atoms): 222 s on 8 vCPUs (AMD EPYC).", "PBEsol single point of a clean slab, with the search for lower states, in the DFT code (10 atoms): 49 s on 16 vCPUs (AMD EPYC).", "PBEsol states of a free atom in the DFT code (1 atoms): 65 s on 8 vCPUs (AMD EPYC).", "rev-vdW-DF2 single point of a clean slab, with the search for lower states, in the DFT code (10 atoms): 58 s on 16 vCPUs (AMD EPYC).", "rev-vdW-DF2 states of a free atom in the DFT code (1 atoms): 147 s on 8 vCPUs (AMD EPYC).", "RPBE single point of a clean slab, with the search for lower states, in the DFT code (10 atoms): 94 s on 16 vCPUs (AMD EPYC).", "RPBE states of a free atom in the DFT code (1 atoms): 41 s on 8 vCPUs (AMD EPYC)."]}